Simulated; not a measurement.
{"material": "Fd-3m Si(100) on Cmme Pb₂OClF(010)", "family": "junctions of semiconductors and insulators", "design": {"substrate": "Pb2OClF", "film": "Si", "fit": 1}, "method": "One abrupt interface between two stoichiometric slabs in vacuum, at 0 K, with the film strained to the substrate. Indices are on the axes of each space group's standard setting. Each crystal was relaxed beforehand in r²SCAN+rVV10 in VASP. The learned potential PET-MAD ranked its faces and endings, and with D3 chose the arrangement, and but for magnetic metals and some other magnets set the film's thinning and inner displacements and each slab's far face, which DFT holds as they are. r²SCAN+rVV10 in our DFT code (PAW, 480 eV, dipole correction) relaxed up to 6 Å on each side of the interface, and the same atoms of each slab alone, for up to three pairs of endings. The values are those of the pair with the highest work of separation less the cost of its two cuts, which is the potential's less what the bare slabs gain in DFT. Band edges are those of the unstrained bulk crystals in HSE06, plus any spin–orbit shift from r²SCAN in VASP, lined up by the atoms' potentials in each slab's middle, and followed to the interface along any field there.", "check_against_measurements": {"summary": "The valence offsets were compared with published measurements on 103 pairs, whatever face was measured, and the conduction offsets on 40, many of them derived from measured gaps. They were 0.91 and 0.93 eV off (root mean square). Half of the valence offsets were within 0.38 eV, but 19 missed by over 1 eV, and the worst by 3.9 eV. Sorted afterwards, those with a face that is said to be made neutral by a partly filled plane, or with a warning of a field, did no better than predicting no change, and those with a gap of over 6 eV were about 1.2 eV off. The work and the dipole are unchecked. About a fifth of the library was added after this comparison: most of its magnets, ordered alloys and semimetals, every crystal of over 24 atoms, and those with Pr, Nd or a noble gas.", "properties": {"valence offset": {"bar": "missed, with a mean error in a change of 0.92 eV, against a bar of 0.35 and 1.76 for predicting no change", "least_change_taken_as_resolved": "0.95 eV"}, "conduction offset": {"bar": "missed, with a mean error in a change of 0.70 eV, against a bar of 0.35 and 1.42 for predicting no change", "least_change_taken_as_resolved": "0.95 eV"}}}, "known_limit": "Our DFT code often warns that a k-mesh, which is shifted off Γ, lacks the crystal's symmetry. For 107 bulk crystals with that warning, the HSE06 gaps were within 0.1 eV of VASP's. Its effect on the slabs is untested.", "warnings": ["Nothing tests how far the two crystals would react in time, or whether this interface could be grown. Other faces, endings or oxygen contents can give very different values."], "caution": "Some of these results are doubtful; see the notes after them.", "substrate": {"formula": "Pb2OClF", "space_group": "Cmme", "lattice_lengths_A": [5.727, 12.467, 5.735], "face": "(010)", "cells_in_the_ending": 1, "outer_planes_before_relaxing": "Cl, Pb₂ at 1.8 Å (the cut goes through a plane of Cl₂, and leaves it partly filled, with Cl)", "on_the_relaxed_bare_face": "each element's outermost atom lies at a depth of 0.0 Å for Cl, 1.4 Å for Pb, 2.7 Å for O and 2.7 Å for F", "hse06_gap_eV": 3.34, "r2scan_rvv10_gap_without_spin_orbit_coupling_eV": 2.87, "spin_orbit_coupling_included": true, "bare_ionisation_energy_eV": 7.2, "bare_electron_affinity_eV": 3.87}, "film": {"formula": "Si", "space_group": "Fd-3m", "lattice_lengths_A": [5.431, 5.431, 5.431], "face": "(100)", "cells_in_the_ending": 1, "outer_planes_before_relaxing": "Si, Si at 1.4 Å, Si at 2.7 Å", "note": "The lattice lengths are the unstrained crystal's, and the bare levels the strained film's.", "hse06_gap_eV": 1.12, "r2scan_rvv10_gap_without_spin_orbit_coupling_eV": 0.72, "spin_orbit_coupling_included": false, "bare_ionisation_energy_eV": 5.16, "bare_electron_affinity_eV": 4.05}, "fit": "9 cells of Si(100) on 4 of Pb₂OClF(010), with [01-1] along [100], in 131.4 Å² and 291 atoms; the film is strained by −0.4% and −0.6% in the plane and +0.5% along its normal", "values": {"valence_offset_eV": 2.13, "conduction_offset_eV": -0.09, "work_of_separation_J_per_m2": 0.65, "shortest_distance_across_A": 2.22, "interface_dipole_eV": 0.09, "alignment": "between types I and II, as the two conduction edges are nearly level"}, "standard_errors": {}, "definitions": {"valence_offset_eV": "The film's valence edge less the substrate's.", "conduction_offset_eV": "The film's conduction edge less the substrate's.", "work_of_separation_J_per_m2": "The energy to part the interface into two relaxed slabs, with the film still strained.", "shortest_distance_across_A": "The shortest distance between an atom of the substrate and one of the film.", "interface_dipole_eV": "How far joining raises the film's levels against the substrate's, from where a common vacuum level puts them."}, "search": ["the learned potential PET-MAD, with D3's dispersion, relaxed 32 placings, and has a work of separation of 0.68 J/m² for this one", "Pb₂OClF ends, before relaxing and in one cell of its face, in Cl, Pb₂ at 1.8 Å (the cut goes through a plane of Cl₂, and leaves it partly filled, with Cl)", "Si ends, before relaxing and in one cell of its face, in Si, Si at 1.4 Å, Si at 2.7 Å", "the far face of Si, away from the interface, is capped with hydrogen, which the count of atoms includes"], "other_endings": [], "bonding": "shortest distance across 2.22 Å (Si–Cl, the film's atom first); contacts within 1.17 times their covalent radii and 0.7 Å of both atoms' shortest: Si–Cl 3.0 per nm² at 2.22–2.30 Å", "structure": {"cell_A": [[11.453, 0.0, 0.0], [0.0, 11.469, 0.0], [0.0, 0.0, 56.0]], "symbols": "Cl Pb Pb O O F F Pb Pb Cl Cl Pb Pb O O F F Pb Pb Cl Cl Pb Pb O O F F Pb Pb Cl Cl Pb Pb O O F F Pb Pb Cl Cl Pb Pb O O F F Pb Pb Cl Cl Pb Pb O O F F Pb Pb Cl Cl Pb Pb O O F F Pb Pb Cl Cl Pb Pb O O F F Pb Pb Cl Cl Pb Pb O O F F Pb Pb Cl Cl Pb Pb O O F F Pb Pb Cl Cl Pb Pb O O F F Pb Pb Cl Cl Pb Pb O O F F Pb Pb Cl Si Si Si Si Si Si Si Si Si Si Si Si Si Si Si Si Si H H Si Si Si Si Si Si Si Si Si Si Si Si Si Si Si Si Si H H Si Si Si Si Si Si Si Si Si Si Si Si Si Si Si Si Si H H Si Si Si Si Si Si Si Si Si Si Si Si Si Si Si Si Si H H Si Si Si Si Si Si Si Si Si Si Si Si Si Si Si Si Si H H Si Si Si Si Si Si Si Si Si Si Si Si Si Si Si Si Si H H Si Si Si Si Si Si Si Si Si Si Si Si Si Si Si Si Si H H Si Si Si Si Si Si Si Si Si Si Si Si Si Si Si Si Si H H Si Si Si Si Si Si Si Si Si Si Si Si Si Si Si Si Si H H", "substrate_atoms": 120, "positions_from_the_learned_potential_A": [[0.0, 4.5, 6.68], [2.86, 4.42, 8.15], [11.45, 1.21, 8.1], [1.45, 0.04, 9.44], [4.27, 0.05, 9.44], [1.48, 2.91, 9.46], [4.25, 2.91, 9.46], [2.86, 1.3, 10.77], [11.45, 4.5, 10.72], [2.86, 4.46, 12.6], [0.0, 1.28, 12.6], [0.0, 4.46, 14.41], [2.86, 1.27, 14.41], [4.29, 0.0, 15.71], [1.43, 0.0, 15.71], [4.29, 2.87, 15.71], [1.43, 2.87, 15.71], [0.0, 1.27, 17.02], [2.86, 4.46, 17.02], [0.0, 4.46, 18.83], [2.86, 1.28, 18.83], [2.86, 4.4, 20.6], [11.4, 1.28, 20.73], [1.43, 11.43, 21.99], [4.29, 11.44, 21.99], [1.45, 2.82, 22.02], [4.27, 2.83, 22.02], [2.86, 1.22, 23.3], [5.77, 4.45, 23.2], [0.41, 1.87, 25.14], [0.0, 10.24, 6.68], [2.86, 10.16, 8.15], [11.45, 6.95, 8.1], [1.45, 5.78, 9.44], [4.27, 5.78, 9.44], [1.48, 8.64, 9.46], [4.25, 8.64, 9.46], [2.86, 7.03, 10.77], [11.45, 10.23, 10.72], [2.86, 10.19, 12.6], [0.0, 7.01, 12.6], [0.0, 10.2, 14.41], [2.86, 7.01, 14.41], [4.29, 5.73, 15.71], [1.43, 5.73, 15.71], [4.29, 8.6, 15.71], [1.43, 8.6, 15.71], [0.0, 7.01, 17.02], [2.86, 10.2, 17.02], [0.0, 10.19, 18.83], [2.86, 7.01, 18.83], [2.86, 10.21, 20.64], [11.42, 7.01, 20.6], [1.42, 5.68, 21.87], [4.29, 5.68, 21.87], [1.47, 8.56, 21.94], [4.25, 8.55, 21.96], [2.86, 6.93, 23.13], [5.71, 10.18, 23.29], [0.21, 7.24, 24.62], [5.73, 4.5, 6.68], [8.59, 4.42, 8.15], [5.73, 1.21, 8.1], [7.18, 0.04, 9.44], [10.0, 0.05, 9.44], [7.2, 2.91, 9.46], [9.98, 2.91, 9.46], [8.59, 1.3, 10.77], [5.72, 4.5, 10.72], [8.59, 4.46, 12.6], [5.73, 1.28, 12.6], [5.73, 4.46, 14.41], [8.59, 1.27, 14.41], [10.02, 0.0, 15.71], [7.16, 0.0, 15.71], [10.02, 2.87, 15.71], [7.16, 2.87, 15.71], [5.73, 1.27, 17.02], [8.59, 4.46, 17.02], [5.73, 4.46, 18.83], [8.59, 1.28, 18.83], [8.58, 4.45, 20.64], [5.77, 1.28, 20.73], [7.17, 0.1, 22.13], [10.0, 0.09, 22.14], [7.15, 2.89, 21.95], [10.02, 2.88, 21.95], [8.59, 1.2, 23.59], [11.4, 4.45, 23.19], [5.31, 1.88, 25.13], [5.73, 10.24, 6.68], [8.59, 10.16, 8.15], [5.73, 6.95, 8.1], [7.18, 5.78, 9.44], [10.0, 5.78, 9.44], [7.2, 8.64, 9.46], [9.98, 8.64, 9.46], [8.59, 7.03, 10.77], [5.72, 10.23, 10.72], [8.59, 10.19, 12.6], [5.73, 7.01, 12.6], [5.73, 10.2, 14.41], [8.59, 7.01, 14.41], [10.02, 5.73, 15.71], [7.16, 5.73, 15.71], [10.02, 8.6, 15.71], [7.16, 8.6, 15.71], [5.73, 7.01, 17.02], [8.59, 10.2, 17.02], [5.73, 10.19, 18.83], [8.59, 7.01, 18.83], [8.58, 10.3, 20.76], [5.74, 7.0, 20.6], [7.17, 5.78, 21.92], [10.0, 5.78, 21.92], [7.19, 8.6, 21.92], [9.98, 8.6, 21.92], [8.58, 7.04, 23.23], [0.01, 10.17, 23.29], [5.5, 7.24, 24.62], [4.47, 11.16, 47.94], [4.79, 1.6, 46.64], [2.88, 1.6, 45.28], [2.85, 11.16, 43.92], [4.76, 11.15, 42.56], [4.76, 1.6, 41.2], [2.85, 1.6, 39.83], [2.85, 11.15, 38.47], [4.76, 11.15, 37.1], [4.76, 1.6, 35.74], [2.85, 1.6, 34.37], [2.85, 11.15, 33.01], [4.76, 11.15, 31.64], [4.79, 1.58, 30.22], [2.85, 1.49, 28.86], [2.85, 11.0, 27.52], [4.76, 10.47, 26.23], [5.02, 11.16, 49.32], [3.0, 11.16, 48.15], [8.28, 11.16, 47.94], [8.61, 1.6, 46.64], [6.7, 1.6, 45.28], [6.67, 11.16, 43.92], [8.58, 11.15, 42.56], [8.58, 1.6, 41.2], [6.67, 1.6, 39.83], [6.67, 11.15, 38.47], [8.58, 11.15, 37.1], [8.58, 1.6, 35.74], [6.67, 1.6, 34.37], [6.67, 11.15, 33.01], [8.58, 11.15, 31.64], [8.58, 1.59, 30.21], [6.7, 1.6, 28.76], [6.71, 11.05, 27.46], [8.58, 10.52, 26.07], [8.83, 11.16, 49.32], [6.81, 11.16, 48.15], [0.65, 11.16, 47.94], [0.97, 1.6, 46.64], [10.51, 1.6, 45.28], [10.49, 11.16, 43.92], [0.94, 11.15, 42.56], [0.94, 1.6, 41.2], [10.49, 1.6, 39.83], [10.49, 11.15, 38.47], [0.94, 11.15, 37.1], [0.94, 1.6, 35.74], [10.49, 1.6, 34.37], [10.49, 11.15, 33.01], [0.94, 11.15, 31.64], [0.91, 1.58, 30.21], [10.46, 1.6, 28.76], [10.45, 11.04, 27.47], [0.95, 10.47, 26.23], [1.2, 11.16, 49.32], [10.63, 11.16, 48.15], [4.47, 7.34, 47.94], [4.79, 9.25, 46.64], [2.88, 9.25, 45.28], [2.85, 7.33, 43.92], [4.76, 7.33, 42.56], [4.76, 9.24, 41.2], [2.85, 9.24, 39.83], [2.85, 7.33, 38.47], [4.76, 7.33, 37.1], [4.76, 9.24, 35.74], [2.85, 9.24, 34.37], [2.85, 7.33, 33.01], [4.76, 7.33, 31.64], [4.75, 9.24, 30.33], [2.85, 9.17, 28.97], [2.85, 7.29, 27.5], [4.86, 8.1, 26.55], [5.02, 7.34, 49.32], [3.0, 7.34, 48.15], [8.28, 7.34, 47.94], [8.61, 9.25, 46.64], [6.7, 9.25, 45.28], [6.67, 7.33, 43.92], [8.58, 7.33, 42.56], [8.58, 9.24, 41.2], [6.67, 9.24, 39.83], [6.67, 7.33, 38.47], [8.58, 7.33, 37.1], [8.58, 9.24, 35.74], [6.67, 9.24, 34.37], [6.67, 7.33, 33.01], [8.58, 7.33, 31.64], [8.58, 9.26, 30.38], [6.69, 9.34, 29.07], [6.75, 7.45, 27.73], [8.58, 8.04, 26.4], [8.83, 7.34, 49.32], [6.81, 7.34, 48.15], [0.65, 7.34, 47.94], [0.97, 9.25, 46.64], [10.51, 9.25, 45.28], [10.49, 7.33, 43.92], [0.94, 7.33, 42.56], [0.94, 9.24, 41.2], [10.49, 9.24, 39.83], [10.49, 7.33, 38.47], [0.94, 7.33, 37.1], [0.94, 9.24, 35.74], [10.49, 9.24, 34.37], [10.49, 7.33, 33.01], [0.94, 7.33, 31.64], [0.95, 9.24, 30.33], [10.47, 9.34, 29.07], [10.41, 7.45, 27.73], [0.85, 8.09, 26.55], [1.2, 7.34, 49.32], [10.63, 7.34, 48.15], [4.47, 3.52, 47.94], [4.79, 5.43, 46.64], [2.88, 5.42, 45.28], [2.85, 3.51, 43.92], [4.76, 3.51, 42.56], [4.76, 5.42, 41.2], [2.85, 5.42, 39.83], [2.85, 3.51, 38.47], [4.76, 3.51, 37.1], [4.76, 5.42, 35.74], [2.85, 5.42, 34.37], [2.85, 3.51, 33.01], [4.76, 3.51, 31.64], [4.76, 5.42, 30.26], [2.85, 5.35, 28.86], [2.85, 3.4, 27.5], [4.78, 3.84, 26.16], [5.02, 3.51, 49.32], [3.0, 3.52, 48.15], [8.28, 3.52, 47.94], [8.61, 5.43, 46.64], [6.7, 5.42, 45.28], [6.67, 3.51, 43.92], [8.58, 3.51, 42.56], [8.58, 5.42, 41.2], [6.67, 5.42, 39.83], [6.67, 3.51, 38.47], [8.58, 3.51, 37.1], [8.58, 5.42, 35.74], [6.67, 5.42, 34.37], [6.67, 3.51, 33.01], [8.58, 3.51, 31.64], [8.58, 5.43, 30.3], [6.7, 5.43, 28.92], [6.76, 3.6, 27.44], [8.58, 4.0, 25.97], [8.83, 3.51, 49.32], [6.81, 3.52, 48.15], [0.65, 3.52, 47.94], [0.97, 5.43, 46.64], [10.51, 5.42, 45.28], [10.49, 3.51, 43.92], [0.94, 3.51, 42.56], [0.94, 5.42, 41.2], [10.49, 5.42, 39.83], [10.49, 3.51, 38.47], [0.94, 3.51, 37.1], [0.94, 5.42, 35.74], [10.49, 5.42, 34.37], [10.49, 3.51, 33.01], [0.94, 3.51, 31.64], [0.94, 5.43, 30.26], [10.46, 5.43, 28.92], [10.4, 3.61, 27.43], [0.93, 3.84, 26.16], [1.2, 3.51, 49.32], [10.63, 3.52, 48.15]], "relaxed_positions_A": [[0.0, 4.5, 6.68], [2.86, 4.42, 8.15], [11.45, 1.21, 8.1], [1.45, 0.04, 9.44], [4.27, 0.05, 9.44], [1.48, 2.91, 9.46], [4.25, 2.91, 9.46], [2.86, 1.3, 10.77], [11.45, 4.5, 10.72], [2.86, 4.46, 12.6], [0.0, 1.28, 12.6], [0.0, 4.46, 14.41], [2.86, 1.27, 14.41], [4.29, 0.0, 15.71], [1.43, 0.0, 15.71], [4.29, 2.87, 15.71], [1.43, 2.87, 15.71], [0.0, 1.27, 17.02], [2.86, 4.46, 17.02], [0.0, 4.46, 18.83], [2.86, 1.28, 18.83], [2.86, 4.38, 20.66], [11.47, 1.29, 20.71], [1.43, 11.43, 22.02], [4.29, 11.43, 22.02], [1.46, 2.83, 22.06], [4.26, 2.83, 22.06], [2.86, 1.13, 23.4], [5.76, 4.45, 23.22], [0.26, 1.88, 25.03], [0.0, 10.24, 6.68], [2.86, 10.16, 8.15], [11.45, 6.95, 8.1], [1.45, 5.78, 9.44], [4.27, 5.78, 9.44], [1.48, 8.64, 9.46], [4.25, 8.64, 9.46], [2.86, 7.03, 10.77], [11.45, 10.23, 10.72], [2.86, 10.19, 12.6], [0.0, 7.01, 12.6], [0.0, 10.2, 14.41], [2.86, 7.01, 14.41], [4.29, 5.73, 15.71], [1.43, 5.73, 15.71], [4.29, 8.6, 15.71], [1.43, 8.6, 15.71], [0.0, 7.01, 17.02], [2.86, 10.2, 17.02], [0.0, 10.19, 18.83], [2.86, 7.01, 18.83], [2.86, 10.19, 20.68], [11.46, 7.01, 20.61], [1.43, 5.67, 21.91], [4.29, 5.67, 21.91], [1.48, 8.57, 21.98], [4.25, 8.57, 21.98], [2.86, 6.94, 23.18], [5.77, 10.18, 23.28], [0.16, 7.26, 24.59], [5.73, 4.5, 6.68], [8.59, 4.42, 8.15], [5.73, 1.21, 8.1], [7.18, 0.04, 9.44], [10.0, 0.05, 9.44], [7.2, 2.91, 9.46], [9.98, 2.91, 9.46], [8.59, 1.3, 10.77], [5.72, 4.5, 10.72], [8.59, 4.46, 12.6], [5.73, 1.28, 12.6], [5.73, 4.46, 14.41], [8.59, 1.27, 14.41], [10.02, 0.0, 15.71], [7.16, 0.0, 15.71], [10.02, 2.87, 15.71], [7.16, 2.87, 15.71], [5.73, 1.27, 17.02], [8.59, 4.46, 17.02], [5.73, 4.46, 18.83], [8.59, 1.28, 18.83], [8.59, 4.5, 20.6], [5.7, 1.29, 20.71], [7.18, 0.12, 22.01], [9.99, 0.12, 22.02], [7.18, 2.89, 21.88], [9.99, 2.89, 21.88], [8.59, 1.33, 23.31], [11.41, 4.45, 23.22], [5.45, 1.88, 25.03], [5.73, 10.24, 6.68], [8.59, 10.16, 8.15], [5.73, 6.95, 8.1], [7.18, 5.78, 9.44], [10.0, 5.78, 9.44], [7.2, 8.64, 9.46], [9.98, 8.64, 9.46], [8.59, 7.03, 10.77], [5.72, 10.23, 10.72], [8.59, 10.19, 12.6], [5.73, 7.01, 12.6], [5.73, 10.2, 14.41], [8.59, 7.01, 14.41], [10.02, 5.73, 15.71], [7.16, 5.73, 15.71], [10.02, 8.6, 15.71], [7.16, 8.6, 15.71], [5.73, 7.01, 17.02], [8.59, 10.2, 17.02], [5.73, 10.19, 18.83], [8.59, 7.01, 18.83], [8.59, 10.3, 20.66], [5.72, 7.01, 20.61], [7.19, 5.81, 21.9], [9.99, 5.81, 21.9], [7.22, 8.59, 21.84], [9.95, 8.58, 21.84], [8.59, 7.06, 23.16], [-0.05, 10.17, 23.27], [5.55, 7.26, 24.59], [4.47, 11.08, 47.92], [4.8, 1.53, 46.62], [2.88, 1.52, 45.26], [2.85, 11.08, 43.9], [4.76, 11.08, 42.54], [4.76, 1.52, 41.17], [2.85, 1.52, 39.81], [2.85, 11.08, 38.44], [4.76, 11.08, 37.08], [4.76, 1.52, 35.71], [2.85, 1.52, 34.35], [2.85, 11.08, 32.98], [4.76, 11.08, 31.62], [4.78, 1.51, 30.2], [2.85, 1.44, 28.84], [2.85, 10.94, 27.52], [4.71, 10.47, 26.15], [5.02, 11.08, 49.3], [3.0, 11.09, 48.13], [8.29, 11.08, 47.92], [8.61, 1.53, 46.62], [6.7, 1.52, 45.26], [6.67, 11.08, 43.9], [8.58, 11.08, 42.54], [8.58, 1.52, 41.17], [6.67, 1.52, 39.81], [6.67, 11.08, 38.44], [8.58, 11.08, 37.08], [8.58, 1.52, 35.71], [6.67, 1.52, 34.35], [6.67, 11.08, 32.98], [8.58, 11.08, 31.62], [8.58, 1.51, 30.19], [6.69, 1.53, 28.76], [6.65, 11.01, 27.42], [8.58, 10.56, 26.03], [8.84, 11.08, 49.3], [6.82, 11.09, 48.13], [0.65, 11.08, 47.92], [0.98, 1.53, 46.62], [10.52, 1.52, 45.26], [10.49, 11.08, 43.9], [0.95, 11.08, 42.54], [0.95, 1.52, 41.17], [10.49, 1.52, 39.81], [10.49, 11.08, 38.44], [0.95, 11.08, 37.08], [0.95, 1.52, 35.71], [10.49, 1.52, 34.35], [10.49, 11.08, 32.98], [0.95, 11.08, 31.62], [0.93, 1.51, 30.2], [10.47, 1.53, 28.76], [10.51, 11.01, 27.42], [1.0, 10.47, 26.15], [1.2, 11.08, 49.3], [10.64, 11.09, 48.13], [4.47, 7.26, 47.92], [4.8, 9.17, 46.62], [2.88, 9.17, 45.26], [2.85, 7.26, 43.9], [4.76, 7.25, 42.54], [4.76, 9.17, 41.17], [2.85, 9.17, 39.81], [2.85, 7.25, 38.44], [4.76, 7.25, 37.08], [4.76, 9.17, 35.71], [2.85, 9.17, 34.35], [2.85, 7.25, 32.98], [4.76, 7.25, 31.62], [4.74, 9.16, 30.31], [2.85, 9.12, 28.94], [2.85, 7.24, 27.45], [4.83, 8.12, 26.51], [5.02, 7.26, 49.3], [3.0, 7.26, 48.13], [8.29, 7.26, 47.92], [8.61, 9.17, 46.62], [6.7, 9.17, 45.26], [6.67, 7.26, 43.9], [8.58, 7.25, 42.54], [8.58, 9.17, 41.17], [6.67, 9.17, 39.81], [6.67, 7.25, 38.44], [8.58, 7.25, 37.08], [8.58, 9.17, 35.71], [6.67, 9.17, 34.35], [6.67, 7.25, 32.98], [8.58, 7.25, 31.62], [8.58, 9.19, 30.35], [6.69, 9.31, 29.04], [6.68, 7.39, 27.71], [8.58, 8.32, 26.75], [8.84, 7.26, 49.3], [6.82, 7.26, 48.13], [0.65, 7.26, 47.92], [0.98, 9.17, 46.62], [10.52, 9.17, 45.26], [10.49, 7.26, 43.9], [0.95, 7.25, 42.54], [0.95, 9.17, 41.17], [10.49, 9.17, 39.81], [10.49, 7.25, 38.44], [0.95, 7.25, 37.08], [0.95, 9.17, 35.71], [10.49, 9.17, 34.35], [10.49, 7.25, 32.98], [0.95, 7.25, 31.62], [0.97, 9.16, 30.31], [10.47, 9.31, 29.04], [10.48, 7.39, 27.71], [0.88, 8.12, 26.51], [1.2, 7.26, 49.3], [10.64, 7.26, 48.13], [4.47, 3.44, 47.92], [4.8, 5.35, 46.62], [2.88, 5.35, 45.26], [2.85, 3.43, 43.9], [4.76, 3.43, 42.54], [4.76, 5.34, 41.17], [2.85, 5.34, 39.81], [2.85, 3.43, 38.44], [4.76, 3.43, 37.08], [4.76, 5.34, 35.71], [2.85, 5.34, 34.35], [2.85, 3.43, 32.98], [4.76, 3.43, 31.62], [4.74, 5.34, 30.22], [2.85, 5.26, 28.77], [2.86, 3.3, 27.41], [4.77, 3.8, 26.1], [5.02, 3.43, 49.3], [3.0, 3.44, 48.13], [8.29, 3.44, 47.92], [8.61, 5.35, 46.62], [6.7, 5.35, 45.26], [6.67, 3.43, 43.9], [8.58, 3.43, 42.54], [8.58, 5.34, 41.17], [6.67, 5.34, 39.81], [6.67, 3.43, 38.44], [8.58, 3.43, 37.08], [8.58, 5.34, 35.71], [6.67, 5.34, 34.35], [6.67, 3.43, 32.98], [8.58, 3.43, 31.62], [8.58, 5.35, 30.28], [6.7, 5.37, 28.91], [6.7, 3.52, 27.45], [8.58, 4.24, 26.21], [8.84, 3.43, 49.3], [6.82, 3.44, 48.13], [0.65, 3.44, 47.92], [0.98, 5.35, 46.62], [10.52, 5.35, 45.26], [10.49, 3.43, 43.9], [0.95, 3.43, 42.54], [0.95, 5.34, 41.17], [10.49, 5.34, 39.81], [10.49, 3.43, 38.44], [0.95, 3.43, 37.08], [0.95, 5.34, 35.71], [10.49, 5.34, 34.35], [10.49, 3.43, 32.98], [0.95, 3.43, 31.62], [0.97, 5.34, 30.22], [10.46, 5.37, 28.9], [10.46, 3.52, 27.45], [0.94, 3.8, 26.1], [1.2, 3.43, 49.3], [10.64, 3.44, 48.13]], "largest_force_eV_per_A": 0.061}, "notes_on_the_results": {"warnings": ["Pb₂OClF's bare levels, and so the dipole, are those of its partly filled plane, and may be far from a real surface's. So may the line-up, where the crystals hardly bond.", "The joined cell has rearranged, moving an atom of Si in Si by 1.2 Å, and another search could end elsewhere.", "Alone, the slab of Si has rearranged, moving an atom of Si by 1.2 Å. Its bare levels are that slab's, and the work is measured against it."]}, "run_times": ["structure search with the learned potential PET-MAD and D3 (291 atoms): 716 s on 16 vCPUs (AMD EPYC).", "r²SCAN+rVV10 potentials and edges of a bulk crystal in our DFT code, 2 runs (2 to 10 atoms): 5 to 8 s each on 16 vCPUs (AMD EPYC, Intel Xeon).", "HSE06 band edges of a bulk crystal in our DFT code, 2 runs (2 to 10 atoms): 6 to 8 s each on 16 vCPUs (AMD EPYC, Intel Xeon).", "r²SCAN+rVV10 relaxation of a slab in our DFT code, 3 runs (120 to 291 atoms): 103 to 1,129 s each on 16 vCPUs (AMD EPYC, Intel Xeon).", "r²SCAN+rVV10 single point of a slab in our DFT code, 3 runs (120 to 291 atoms): 110 to 384 s each on 16 vCPUs (Intel Xeon)."]}